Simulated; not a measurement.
{"series": "Core-level shifts of the host's atoms around a guest on a site of O next to an interstitial H in bixbyite In₂O₃", "what_changes": "the guest and the charge, and with them at times the shape or the kind of site", "about": "These values are gathered from the members' own records, and the series may have further members that aren't given here. A pair of members is compared in the methods that have both. The methods disagree on it if two put it in opposite orders, each by more than any stated margin, and it's otherwise too close to tell if one is within that margin. Signs are counted likewise. A percentage is null where the mean size is within the margin. Agreement between methods doesn't show that they're right.", "quantities": [{"quantity": "the In 3d shift of the defect's own In, or else of the one whose bonds it changes most, or if our count of bonds finds none, of the one within 5.5 Å that has the largest initial-state shift, against its own site in the perfect crystal (or, if it's on none, the mean of the sites), in eV", "methods_and_checks": ["Each is a ΔSCF shift in VASP, with a whole core hole, on r²SCAN's structure in a cell of 160 sites, and is positive for a higher binding energy. A small v is a vacancy. This method missed its lab check: r²SCAN's shifts of hosts' atoms were a mean 56% off those measured for the same bonds at surfaces, at interfaces and in films, mostly too large at charged defects and too small at neutral ones, and its shifts of guests were 89% off. That of Si–H in silicon had the wrong sign, and no metal's line was checked."], "members": [{"member": "C_O–H_i(+1)", "note": "The In is on or near a site of its own, 2.1 Å from the nearest part of the defect, and has 1 C at 2.09 Å and 5 O at 2.11 to 2.57 Å.", "r²SCAN": 0.02, "HSE06": 0.01, "PBEsol": 0.05}, {"member": "C_O–H_i(-1)", "note": "The In is on or near a site of its own, 2.2 Å from the nearest part of the defect, and has 1 C at 2.15 Å and 5 O at 2.20 to 2.28 Å.", "r²SCAN": -0.75, "HSE06": -0.78, "PBEsol": -0.68}, {"member": "N_O–H_i(0)", "note": "The In is on or near a site of its own, 2.2 Å from the nearest part of the defect, and has 5 O at 2.14 to 2.28 Å and 1 N at 2.20 Å. Another In's initial-state shift in r²SCAN is the other way, +0.26 eV against this one's -0.13.", "r²SCAN": -0.19, "HSE06": -0.2, "PBEsol": -0.17}], "agreement": {"margin": 0.1, "all methods": {"on_each_member's_sign": {"agree": 2, "disagree": 0, "too_close_to_tell": 1}, "on_each_pair's_order": {"agree": 3, "disagree": 0}}, "HSE06 against r²SCAN": {"on_each_member's_sign": {"agree": 2, "disagree": 0, "too_close_to_tell": 1}, "on_each_pair's_order": {"agree": 3, "disagree": 0}, "mean_difference": -0.0167, "mean_absolute_difference_as_percent_of_the_mean_size": 5.2, "mean_absolute_difference_in_changes_between_members_as_percent_of_their_mean_size": 2.6}, "PBEsol against r²SCAN": {"on_each_member's_sign": {"agree": 2, "disagree": 0, "too_close_to_tell": 1}, "on_each_pair's_order": {"agree": 3, "disagree": 0}, "mean_difference": 0.04, "mean_absolute_difference_as_percent_of_the_mean_size": 12.5, "mean_absolute_difference_in_changes_between_members_as_percent_of_their_mean_size": 6.5}}}, {"quantity": "the O 1s shift of any O that is bonded to H, or else of the defect's own O, or else of the one whose bonds it changes most, or if our count of bonds finds none, of the one within 5.5 Å that has the largest initial-state shift, against its own site in the perfect crystal (or, if it's on none, the mean of the sites), in eV", "methods_and_checks": ["Each is a ΔSCF shift in VASP, with a whole core hole, on r²SCAN's structure in a cell of 160 sites, and is positive for a higher binding energy. A small v is a vacancy. This method missed its lab check: r²SCAN's shifts of hosts' atoms were a mean 56% off those measured for the same bonds at surfaces, at interfaces and in films, mostly too large at charged defects and too small at neutral ones, and its shifts of guests were 89% off. That of Si–H in silicon had the wrong sign, and no metal's line was checked."], "members": [{"member": "C_O–H_i(+1)", "note": "The O is on or near a site of its own, 1.5 Å from the nearest part of the defect, and has 1 C at 1.50 Å and 2 In at 2.19 to 2.21 Å.", "r²SCAN": 1.3, "HSE06": 1.29, "PBEsol": 1.29}, {"member": "C_O–H_i(-1)", "note": "The O is on or near a site of its own, 2.8 Å from the nearest part of the defect, and has 4 In at 2.09 to 2.36 Å. It was chosen for its initial-state shift.", "r²SCAN": -0.79, "HSE06": -0.82, "PBEsol": -0.74}, {"member": "N_O–H_i(0)", "note": "The O is on or near a site of its own, 2.8 Å from the nearest part of the defect, and has 4 In at 2.11 to 2.28 Å. It was chosen for its initial-state shift.", "r²SCAN": -0.2, "HSE06": -0.21, "PBEsol": -0.19}], "agreement": {"margin": 0.1, "all methods": {"on_each_member's_sign": {"agree": 3, "disagree": 0}, "on_each_pair's_order": {"agree": 3, "disagree": 0}}, "HSE06 against r²SCAN": {"on_each_member's_sign": {"agree": 3, "disagree": 0}, "on_each_pair's_order": {"agree": 3, "disagree": 0}, "mean_difference": -0.0167, "mean_absolute_difference_as_percent_of_the_mean_size": 2.2, "mean_absolute_difference_in_changes_between_members_as_percent_of_their_mean_size": 1.0}, "PBEsol against r²SCAN": {"on_each_member's_sign": {"agree": 3, "disagree": 0}, "on_each_pair's_order": {"agree": 3, "disagree": 0}, "mean_difference": 0.0167, "mean_absolute_difference_as_percent_of_the_mean_size": 3.1, "mean_absolute_difference_in_changes_between_members_as_percent_of_their_mean_size": 2.9}}}]}